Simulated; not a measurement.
{"formula": "CaPtGeSi", "space_group": "Cmcm", "property": "plasma frequency and Fermi velocity", "method": {"name": "r²SCAN", "program": "The DFT code and BoltzTraP2 26.3.1", "known_error": "In our tests on 28 metals, its plasma frequencies missed the measured ones by 13% in the median and were mostly too high, most of all in the magnets Fe and FeSn, at 1.7 and 2.6 times the measured."}, "notes": ["BoltzTraP2 interpolated the bands from 1539 irreducible k-points. The sums over the Fermi surface are at 300 K, without spin–orbit coupling. The plasma frequency is Drude's, unscreened. All electrons are taken to have one mean free path λ, which isn't calculated. Correlations that make electrons heavier are left out."], "structure": {"cell": {"a": 4.268, "b": 17.722, "c": 4.095}, "sites": [["Ca", "4c", 0, 0.1076, 0.25], ["Pt", "4c", 0, 0.3198, 0.25], ["Ge", "4c", 0, 0.4599, 0.25], ["Si", "4c", 0, 0.7519, 0.25]], "relaxed_in": "r²SCAN", "starting_structure": "a guess, made by putting other elements into another crystal's structure, and relaxing or resizing it with learned potentials"}, "values": {"plasma_frequency_eV": 4.94, "rms_fermi_velocity_1e5_m_per_s": 7.02, "resistivity_times_mean_free_path_1e-16_ohm_m2": 15.4, "lowest_plasma_frequency_eV": 3.3, "highest_plasma_frequency_eV": 5.87, "resistivity_times_mean_free_path_along_best_axis_1e-16_ohm_m2": 10.5, "resistivity_times_mean_free_path_along_worst_axis_1e-16_ohm_m2": 30.9}, "ground_state": {"method": "r²SCAN", "program": "dft", "energy_above_hull_meV_per_atom": 0, "magnetic_order": "none"}, "notes_on_the_results": {"notes": ["The plasma frequency is 5.87 eV along c, 5.27 along a and 3.30 along b, with a root mean square of 4.94. On their own k-mesh, these sums have 0.37 states per eV and atom at the Fermi level.", "The resistivity times λ is 10.5 × 10⁻¹⁶ Ω m² along c, 14.8 along a and 30.9 along b, with a harmonic mean of 15.4."]}, "run_times": {"this_property": ["r²SCAN single point with band energies (8 atoms, 270 k-points, bands at 102 k-points): 29 s on 4 vCPUs (AMD EPYC).", "r²SCAN single point with band energies, 6 runs (8 atoms, 270 k-points): from 10 s (bands at 238 k-points) to 24 s (bands at 1,539 k-points) on 16 vCPUs (AMD EPYC), summing to 91 s.", "BoltzTraP2, band interpolation and Boltzmann transport, 4 runs (8 atoms, 5 bands): from 8 s (600 irreducible k-points) to 20 s (1,539 irreducible k-points) on 4 vCPUs (Intel Xeon), summing to 49 s.", "Together these used 29 vCPU-minutes."]}}